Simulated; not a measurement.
{"reaction": "Ru(cod)(CO)2 + CH3OH → RuH(CH3O)(cod)(CO)2", "what": "Oxidative addition in the gas: the metal inserts into the O–H bond of CH3OH.", "abbreviations": {"cod": "1,5-cyclooctadiene, C8H12"}, "about": "One reaction of two uncharged molecules in the gas. The first is a precursor for atomic layer or chemical vapour deposition, a fragment of one or the product of its earlier exchanges, and the other a co-reactant, etchant, by-product or radical that it may meet. Such reactions run where doses overlap, and are only analogues of those on a surface. The reaction was listed by rule, so the same pair may react faster in another way, and its molecules may never have been made. Each is taken as a monomer, though some, such as BH3 and many of Al's, dimerise. Formulas show which atoms are joined, and no multiple bonds.", "method": {"program": "PySCF 2.15.1, in Gaussian basis sets with density fitting. Elements beyond Kr have scalar-relativistic core potentials, and lighter ones no relativity.", "search": "The learned potential OrbMol-v2 searched each molecule's shapes, conformers and spins. It sought the path from random guesses with the bonds half made, and by drawing the free molecules together, and followed each saddle down on both sides. Isomers of one complex are taken to interconvert freely.", "structures": "The lowest few forms of each molecule and the lowest path's saddles were relaxed in ωB97X-D3(BJ), in def2-TZVP with def2-SVP on C and H. So were that path's intermediates, and the reactants' complex and the deepest one where the potential binds them by over 34 kJ/mol, in one whole spin. That functional also gave the harmonic vibrations (by finite differences), the dipoles, the Mayer bond orders and the Hirshfeld charges, whose free atoms are spherical, spin-restricted Hartree–Fock ones.", "energies": "Single points on those structures in def2-TZVPD, with no counterpoise correction. ωB97M-V is the main method, and each molecule has the spin that is lowest in it. Open shells are unrestricted, and so is a singlet saddle, pair's complex or molecule with a partly filled d shell, where ωB97X-D3(BJ) finds that lower. Those states were tested for stability only in that functional, from which the others start. The d⁰ molecules of Cr, Ru and Os were tested too, unless a doubt says otherwise, but are taken as open shells only where all four functionals prefer that by 8 kJ/mol or more, since exact exchange favours it. Other singlet molecules are restricted and untested. r²SCAN has no exact exchange, and usually puts barriers too low. Spin–orbit coupling is left out, but for the levels of free O, OH and halogen atoms, which are from separate first-order PBE0 runs in our DFT code.", "thermal_terms": "Ideal gases at 1 bar, of rigid rotors with unscaled harmonic vibrations, each in one conformer. The entropy of modes under about 100 cm⁻¹ is damped by Grimme's formula. All the methods share these terms.", "rates": "Transition-state theory from the free reactants over each saddle, with Eckart's tunnelling. That is in series with their meeting, as hard spheres 5 Å across, and with the products' parting, by detailed balance with such a meeting (or for a single product, with its falling apart at kT/h). They're forward rates, in the limit of high pressure, with any complex in a steady state. An error of 10 kJ/mol changes one eightfold at 300 °C. The shared entropies' error can be tenfold too, and isn't in the spread."}, "known_errors": ["Against measurements on small molecules, ωB97M-V missed three of our five marks. Its reaction enthalpies are off by 7 kJ/mol on average (8%) in 27 cases with no transition metal, which passed, and by 20 (24%) in 14 with one, which missed. Its 16 rates of abstraction are off threefold on average, which passed. Its 12 other rates are off twentyfold, and their changes between like cases by 106%, which missed. The worst are its only two of transition metals: Ti(NMe2)4 with NH3 is ten million times too slow, for no known reason, and Fe(CO)4 with H2, which changes spin, 20,000 times too fast. Its 20 activation energies are off by 7 kJ/mol (42%), which missed. In that order CCSD(T), which lacks that Ti case, is off by 6%, 16%, elevenfold, eightfold and 21%. Four more cases have no calculated rate. Nearly all the rates are of silanes and germanes, and none is of Mo, W, Ru, Rh or Ir, nor of an exchange between centres, a silylation, an addition to an oxo or a transfer of O.", "In 47 random cases with a rate, most of them small, a separate search from other random starts gave one over ten times higher in 1 (2%), by 300,000 times, and over ten times lower in 2.", "DFT refines only the potential's lowest saddle for a stage, unless that fails. "], "molecules": {"Ru(cod)(CO)2": {"spin": "singlet", "charges_e": ["Ru +0.24"], "dipole_D": 3.51, "symmetry_number": 1}, "CH3OH": {"spin": "singlet", "reacting_bonds": ["O–H 0.96 Å, order 0.98"], "charges_e": ["O -0.26"], "dipole_D": 1.78, "symmetry_number": 1}, "RuH(CH3O)(cod)(CO)2": {"spin": "singlet", "reacting_bonds": ["Ru–O 2.09 Å, order 0.62", "Ru–H 1.58 Å, order 0.89"], "charges_e": ["Ru +0.33"], "dipole_D": 4.54, "symmetry_number": 1}}, "the_parted_bond_in_the_product": "O–H 2.58 Å, order 0.00", "reaction_enthalpy_at_298_K_kJ_mol": {"ωB97M-V": -45.5, "PW6B95-D3(BJ)": -25.4, "PBE0-D3(BJ)": -19.5, "r²SCAN-D4": -36.3, "range": "26.0 kJ/mol, 82% of their mean size", "signs": "agree"}, "of_which_zero_point_kJ_mol": 1.5, "reaction_entropy_at_298_K_J_mol_K": -177.6, "ωB97M-V_reaction_free_energy_at_1_bar_kJ_mol": {"100 °C": 21.0, "200 °C": 38.8, "300 °C": 56.5, "400 °C": 74.0}, "paths": [{"whole_spin": "singlet", "tries": 264, "path": "The lowest found. A lower one may exist.", "stages": [{"saddle_between": "the reactants' complex and the product, by descents on the potential, whose saddle is like this one", "imaginary_mode_cm-1": "1359i", "enthalpy_over_the_free_reactants_at_298_K_kJ_mol": {"ωB97M-V": 56.9, "PW6B95-D3(BJ)": 76.7, "PBE0-D3(BJ)": 68.9, "r²SCAN-D4": 56.6, "range": "20.1 kJ/mol, 31% of their mean size", "signs": "agree"}, "of_which_zero_point_kJ_mol": -4.6, "entropy_at_298_K_J_mol_K": -184.3, "parting": ["O–H 1.41 Å, order 0.28"], "forming": ["Ru–O 2.12 Å, order 0.49", "Ru–H 1.65 Å, order 0.56"], "charge_on_the_first_reactants_atoms_e": 0.18, "structure_Å": "Ru 0.00 0.00 0.00; C 1.06 1.96 -0.01; H 1.74 1.92 -0.87; C 1.47 1.26 1.13; H 2.43 0.75 1.06; C 0.99 1.62 2.53; H 0.75 2.70 2.57; H 1.82 1.48 3.24; C -0.22 0.78 2.97; H -0.80 1.30 3.75; H 0.15 -0.15 3.42; C -1.13 0.40 1.82; H -1.80 -0.43 2.07; C -1.59 1.27 0.81; H -2.55 1.02 0.36; C -1.24 2.76 0.77; H -1.18 3.14 1.80; H -2.08 3.31 0.31; C 0.05 3.09 0.00; H -0.20 3.33 -1.05; H 0.52 4.01 0.40; C -0.73 0.59 -1.75; O -1.17 0.92 -2.74; C -0.91 -1.66 0.11; O -1.52 -2.62 0.20; C 1.74 -2.04 -1.40; H 2.76 -2.36 -1.68; H 1.27 -2.87 -0.84; H 1.15 -1.88 -2.33; O 1.83 -0.86 -0.64; H 1.23 -0.91 0.63"}], "lowest_complexes_found": [{"what": "the reactants' complex", "enthalpy_over_the_free_reactants_at_298_K_kJ_mol": {"ωB97M-V": -43.8, "PW6B95-D3(BJ)": -29.0, "PBE0-D3(BJ)": -33.2, "r²SCAN-D4": -35.5, "range": "14.8 kJ/mol, 42% of their mean size", "signs": "agree"}, "entropy_at_298_K_J_mol_K": -165.7, "parting": ["O–H 0.96 Å, order 0.95"], "forming": ["Ru–O 2.37 Å, order 0.21", "Ru–H 2.79 Å, order 0.00"], "charge_on_the_first_reactants_atoms_e": -0.15}]}], "rates": {"°C": [100, 200, 300, 400], "log10_rate_constant_cm3_per_molecule_and_s": {"ωB97M-V": [-23.4, -21.8, -20.7, -19.8], "PW6B95-D3(BJ)": [-26.2, -24.0, -22.5, -21.4], "PBE0-D3(BJ)": [-25.1, -23.1, -21.8, -20.8], "r²SCAN-D4": [-23.4, -21.8, -20.7, -19.8], "range": [2.8, 2.2, 1.8, 1.6]}, "ωB97M-V_log10_chance_per_collision": [-14.0, -12.5, -11.4, -10.6], "ωB97M-V_limited_at_300_°C_by": "a saddle", "ωB97M-V_tunnelling_factor_at_the_highest_saddle": [4.0, 2.2, 1.7, 1.5]}, "doubts": ["A single product has to lose its energy in collisions, so at a reactor's low pressure the rate can be far lower, or the product may fall apart in another way."], "run_times": ["search over shapes, conformers and spins, with the learned potential OrbMol-v2, 2 runs (25 to 31 atoms): 94 to 230 s each on 16 vCPUs (AMD EPYC, Intel Xeon).", "ωB97X-D3(BJ) relaxations and vibrations, and single points in four functionals, in PySCF, 3 runs (25 to 31 atoms): 3,634 to 6,061 s each on 16 vCPUs (AMD EPYC, Intel Xeon).", "search over shapes, conformers and spins, with the learned potential OrbMol-v2 (6 atoms): 12 s on 4 vCPUs (AMD EPYC).", "ωB97X-D3(BJ) relaxations and vibrations, and single points in four functionals, in PySCF (6 atoms): 31 s on 4 vCPUs (AMD EPYC).", "search for a reaction's path, with the learned potential OrbMol-v2, 3 runs (31 atoms): 1,277 to 1,964 s each on 16 vCPUs (AMD EPYC, Intel Xeon).", "ωB97X-D3(BJ) saddle search and vibrations, and single points in four functionals, in PySCF (31 atoms): 4,874 s on 16 vCPUs (AMD EPYC).", "ωB97X-D3(BJ) relaxation of a complex, its vibrations, and single points in four functionals, in PySCF (31 atoms): 4,680 s on 16 vCPUs (AMD EPYC)."]}